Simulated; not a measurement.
{"material": "Fm-3m ErSb(100) on Fm-3m Rb₂TeCl₆(100)", "family": "metals on semiconductors and insulators", "design": {"substrate": "Rb2TeCl6", "film": "ErSb", "fit": 1}, "method": "One abrupt interface between two stoichiometric slabs in vacuum, at 0 K, with the film strained to the substrate. Indices are on the axes of each space group's standard setting. Each crystal was relaxed beforehand in r²SCAN+rVV10 in VASP. The learned potential PET-MAD ranked its faces and endings, and with D3 chose the arrangement, and but for magnetic metals and some other magnets set the film's thinning and inner displacements and each slab's far face, which DFT holds as they are. r²SCAN+rVV10 in our DFT code (PAW, 480 eV, dipole correction) relaxed up to 6 Å on each side of the interface, and the same atoms of each slab alone, for up to three pairs of endings. The values are those of the pair with the highest work of separation less the cost of its two cuts, which is the potential's less what the bare slabs gain in DFT. Band edges are those of the unstrained bulk crystals in HSE06, plus any spin–orbit shift from r²SCAN in VASP, lined up by the atoms' potentials in each slab's middle, and followed to the interface along any field there.", "check_against_measurements": {"summary": "The barriers were compared with published measurements on 249 pairs, whatever face was measured and with a pair's two barriers related by its measured gap, and were 0.45 eV off for electrons and 0.53 for holes (root mean square), with the largest misses on wide gaps. Their differences between two substrates under one metal beat predicting none, though for electrons only narrowly without the gaps of over 5 eV, but those between two metals on one substrate didn't: they were 0.44 eV off against 0.38, though 70% of those measured at 0.2 eV or more had the right sign. The works were compared with those of 62 pairs, mostly from liquid drops on ceramics or glass and then raised by 28% (the median by which the solid metals' calculated surface energies exceed their liquids' measured surface tensions), and were 0.76 J/m² too high on average, most of all on nitrides, SiC and diamond, and their differences were worse than predicting none (1.04 against 0.54 J/m²). The dipole is unchecked. Where two metals' barriers were calculated to differ by 0.65 eV or more, the measured difference was typically a third of that, so a ranking of metals is the calculation's, and may not hold in real contacts. The 25 electron barriers that were calculated at 0.6 eV or less, with 1.5 eV or more for holes, were 0.5 eV too low on average. About a fifth of the library was added after this comparison: most of its magnets, ordered alloys and semimetals, every crystal of over 24 atoms, and those with Pr, Nd or a noble gas. Eleven electron barriers with those metals, seven of them Cr's, were then 0.77 eV off, or 0.43 without Cr on BN, which was 2.2 eV too low. Three more were stopped unfinished.", "properties": {"electron barrier": {"bar": "missed, with an error in a change of substrate of 0.63 eV, against a bar of 0.40 and 1.31 for predicting no change", "least_change_taken_as_resolved": "0.65 eV"}, "hole barrier": {"bar": "missed, with an error in a change of substrate of 0.80 eV, against a bar of 0.40 and 1.71 for predicting no change", "least_change_taken_as_resolved": "0.8 eV"}}, "failed": {"a barrier's change between two metals on one substrate": "an error of 0.44 eV, against a bar of 0.40 and 0.38 for predicting no change", "work of separation": "an error in a change of 1.04 J/m², against a bar of 0.45 and 0.54 for predicting no change"}}, "known_limit": "Against measurements of liquid metals on crystals with a gap, this method's works of separation did worse than predicting no change. They are those of ideal, clean faces, and can be many times the measured ones, above all on diamond, SiC and nitrides. Where our DFT code holds a lanthanide's 4f shell in the core, it uses pslibrary's PAW files with an added f projector. That projector was set by agreement with VASP, so a repeat in VASP isn't wholly independent. Our DFT code often warns that a k-mesh, which is shifted off Γ, lacks the crystal's symmetry. For 107 bulk crystals with that warning, the HSE06 gaps were within 0.1 eV of VASP's. Its effect on the slabs is untested.", "warnings": ["The 4f electrons of Er are held in the core, as for a trivalent atom, by pslibrary's PAW files with an added f projector that was set by agreement with VASP.", "Nothing tests how far the two crystals would react in time, or whether this interface could be grown. Other faces, endings or oxygen contents can give very different values."], "caution": "Some of these results are doubtful; see the notes after them.", "substrate": {"formula": "Rb2TeCl6", "space_group": "Fm-3m", "lattice_lengths_A": [10.144, 10.144, 10.144], "face": "(100)", "cells_in_the_ending": 1, "outer_planes_before_relaxing": "RbCl, TeCl₄ at 2.5 Å (the cut goes through a plane of Rb₂Cl₂, and leaves it partly filled, with RbCl)", "on_the_relaxed_bare_face": "each element's outermost atom lies at a depth of 0.0 Å for Cl, 0.6 Å for Rb and 2.6 Å for Te", "hse06_gap_eV": 3.07, "r2scan_rvv10_gap_without_spin_orbit_coupling_eV": 2.66, "spin_orbit_coupling_included": true, "bare_ionisation_energy_eV": 5.71, "bare_electron_affinity_eV": 2.64}, "film": {"formula": "ErSb", "space_group": "Fm-3m", "lattice_lengths_A": [6.12, 6.12, 6.12], "face": "(100)", "cells_in_the_ending": 1, "outer_planes_before_relaxing": "ErSb, ErSb at 3.1 Å", "on_the_relaxed_bare_face": "each element's outermost atom lies at a depth of 0.0 Å for Sb and 0.2 Å for Er", "note": "The lattice lengths are the unstrained crystal's, and the bare levels the strained film's.", "bare_work_function_eV": 4.15}, "fit": "5 cells of ErSb(100) on 2 of Rb₂TeCl₆(100), with [031] along [001], in 102.9 Å² and 112 atoms; the film is strained by +4.8% and +4.8% in the plane and −1.3% along its normal", "values": {"electron_barrier_eV": 1.08, "hole_barrier_eV": 1.99, "work_of_separation_J_per_m2": 0.33, "shortest_distance_across_A": 2.48, "interface_dipole_eV": 0.43}, "standard_errors": {}, "definitions": {"electron_barrier_eV": "The substrate's conduction edge less the Fermi level.", "hole_barrier_eV": "The Fermi level less the substrate's valence edge.", "work_of_separation_J_per_m2": "The energy to part the interface into two relaxed slabs, with the film still strained.", "shortest_distance_across_A": "The shortest distance between an atom of the substrate and one of the film.", "interface_dipole_eV": "How far joining raises the film's levels against the substrate's, from where a common vacuum level puts them."}, "search": ["the learned potential PET-MAD, with D3's dispersion, relaxed 32 placings, and has a work of separation of 0.38 J/m² for this one", "Rb₂TeCl₆ ends, before relaxing and in one cell of its face, in RbCl, TeCl₄ at 2.5 Å (the cut goes through a plane of Rb₂Cl₂, and leaves it partly filled, with RbCl)", "ErSb ends, before relaxing and in one cell of its face, in ErSb, ErSb at 3.1 Å", "the potential has no spin, and was given Y in place of Er"], "other_endings": [], "bonding": "shortest distance across 2.48 Å (Er–Cl, the film's atom first); contacts within 1.17 times their covalent radii and 0.7 Å of both atoms' shortest: Er–Cl 1.9 per nm² at 2.48–2.61 Å, Sb–Rb 1.9 per nm² at 3.65–3.87 Å, Er–Rb 1.0 per nm² at 4.00 Å", "structure": {"cell_A": [[7.173, 7.173, 0.0], [-7.173, 7.173, 0.0], [0.0, 0.0, 46.08]], "symbols": "Cl Rb Te Cl Cl Cl Cl Cl Rb Rb Cl Te Cl Cl Cl Cl Cl Rb Rb Cl Te Cl Cl Cl Cl Cl Rb Rb Cl Te Cl Cl Cl Cl Rb Cl Cl Rb Te Cl Cl Cl Cl Cl Rb Rb Cl Te Cl Cl Cl Cl Cl Rb Rb Cl Te Cl Cl Cl Cl Cl Rb Rb Cl Te Cl Cl Cl Cl Rb Cl Er Sb Er Sb Er Sb Er Sb Er Sb Er Sb Er Sb Er Sb Er Sb Er Sb Er Sb Er Sb Er Sb Er Sb Er Sb Er Sb Er Sb Er Sb Er Sb Er Sb", "substrate_atoms": 72, "positions_from_the_learned_potential_A": [[3.58, 3.59, 6.64], [3.58, 7.18, 7.24], [-3.59, 10.76, 9.24], [1.8, 5.4, 9.34], [-1.8, 8.94, 9.34], [-5.38, 8.95, 9.34], [5.37, 5.4, 9.34], [-0.0, 14.34, 11.86], [0.0, 3.58, 11.82], [3.59, 7.17, 11.91], [-3.58, 10.76, 11.78], [-0.0, 7.17, 14.41], [-1.8, 8.97, 14.41], [1.8, 5.38, 14.41], [5.38, 5.38, 14.41], [1.8, 1.8, 14.41], [3.59, 3.59, 16.94], [3.59, 7.17, 16.95], [-0.0, 10.76, 16.95], [-0.0, 7.17, 16.95], [3.59, 3.59, 19.49], [1.79, 5.38, 19.49], [-1.79, 8.96, 19.49], [1.79, 1.79, 19.49], [5.38, 5.38, 19.49], [-0.17, 6.96, 22.34], [-0.0, 3.55, 21.9], [3.56, 7.13, 21.89], [-3.62, 10.71, 22.06], [7.12, 7.14, 24.5], [-1.73, 8.95, 24.58], [1.76, 5.33, 24.57], [-1.77, 12.5, 24.27], [1.71, 1.79, 24.5], [-0.24, 3.24, 26.72], [1.89, 8.32, 27.49], [-3.59, 3.59, 6.64], [-3.59, 7.18, 7.24], [-3.59, 3.59, 9.24], [-5.37, 5.4, 9.34], [5.37, 8.94, 9.34], [1.8, 8.95, 9.34], [-1.8, 5.4, 9.34], [-0.0, 7.17, 11.86], [0.0, 10.75, 11.82], [-3.59, 7.17, 11.91], [3.59, 10.76, 11.78], [0.0, 0.0, 14.41], [5.38, 8.97, 14.41], [1.8, 12.55, 14.41], [-1.8, 5.38, 14.41], [1.8, 8.97, 14.41], [-3.59, 3.59, 16.94], [-3.59, 7.17, 16.95], [-0.0, 3.59, 16.95], [0.0, 0.0, 16.95], [-3.59, 3.59, 19.49], [-5.38, 5.38, 19.49], [5.38, 8.96, 19.49], [1.79, 8.96, 19.49], [-1.79, 5.38, 19.49], [-7.12, 7.18, 22.09], [-0.02, 10.73, 21.82], [-3.59, 7.17, 22.02], [-3.52, 3.68, 22.06], [0.07, 7.18, 24.74], [5.33, 8.91, 24.32], [-5.38, 5.4, 24.4], [-1.74, 5.42, 24.85], [1.73, 8.94, 24.1], [0.12, 10.88, 26.55], [6.57, 7.02, 27.44], [3.55, 5.54, 39.22], [2.12, 8.4, 39.44], [2.12, 8.41, 36.32], [3.55, 5.54, 36.25], [3.58, 5.59, 33.16], [2.12, 8.41, 33.22], [2.13, 8.4, 30.01], [3.54, 5.47, 30.07], [0.68, 11.27, 39.22], [6.42, 6.97, 39.44], [6.43, 6.97, 36.32], [0.68, 11.28, 36.25], [0.69, 11.27, 33.18], [6.42, 6.98, 33.22], [6.41, 6.97, 30.05], [0.67, 11.28, 30.13], [-5.06, 8.4, 39.22], [0.68, 4.1, 39.44], [0.69, 4.1, 36.32], [-5.06, 8.41, 36.25], [-5.09, 8.39, 33.17], [0.68, 4.11, 33.33], [0.71, 4.14, 30.4], [-5.04, 8.45, 30.08], [-0.75, 6.97, 39.22], [-2.19, 9.84, 39.44], [-2.18, 9.84, 36.32], [-0.75, 6.97, 36.25], [-0.72, 7.0, 33.17], [-2.2, 9.85, 33.31], [-2.22, 9.83, 30.35], [-0.8, 6.95, 30.09], [-2.19, 2.67, 39.22], [-3.62, 5.53, 39.44], [-3.62, 5.54, 36.32], [-2.19, 2.67, 36.25], [-2.21, 2.63, 33.15], [-3.62, 5.54, 33.29], [-3.62, 5.56, 30.32], [-2.15, 2.75, 30.07]], "relaxed_positions_A": [[3.58, 3.59, 6.64], [3.58, 7.18, 7.24], [-3.59, 10.76, 9.24], [1.8, 5.4, 9.34], [-1.8, 8.94, 9.34], [-5.38, 8.95, 9.34], [5.37, 5.4, 9.34], [-0.0, 14.34, 11.86], [0.0, 3.58, 11.82], [3.59, 7.17, 11.91], [-3.58, 10.76, 11.78], [0.0, 7.17, 14.41], [-1.8, 8.97, 14.41], [1.8, 5.38, 14.41], [5.38, 5.38, 14.41], [1.8, 1.8, 14.41], [3.59, 3.59, 16.94], [3.59, 7.17, 16.95], [0.0, 10.76, 16.95], [0.0, 7.17, 16.95], [3.59, 3.59, 19.49], [1.79, 5.38, 19.49], [-1.79, 8.96, 19.49], [1.79, 1.79, 19.49], [5.38, 5.38, 19.49], [-0.13, 7.03, 22.14], [-0.01, 3.7, 22.01], [3.39, 7.12, 22.02], [-3.62, 10.74, 22.03], [7.13, 7.14, 24.46], [-1.77, 8.97, 24.68], [1.73, 5.35, 24.71], [-1.74, 12.5, 24.27], [1.71, 1.8, 24.44], [-0.22, 3.25, 26.68], [2.25, 8.47, 27.58], [-3.59, 3.59, 6.64], [-3.59, 7.18, 7.24], [-3.59, 3.59, 9.24], [-5.37, 5.4, 9.34], [5.37, 8.94, 9.34], [1.8, 8.95, 9.34], [-1.8, 5.4, 9.34], [-0.0, 7.17, 11.86], [0.0, 10.75, 11.82], [-3.59, 7.17, 11.91], [3.59, 10.76, 11.78], [0.0, 0.0, 14.41], [5.38, 8.97, 14.41], [1.8, 12.55, 14.41], [-1.8, 5.38, 14.41], [1.8, 8.97, 14.41], [-3.59, 3.59, 16.94], [-3.59, 7.17, 16.95], [0.0, 3.59, 16.95], [0.0, 0.0, 16.95], [-3.59, 3.59, 19.49], [-5.38, 5.38, 19.49], [5.38, 8.96, 19.49], [1.79, 8.96, 19.49], [-1.79, 5.38, 19.49], [-7.13, 7.19, 22.08], [-0.03, 10.59, 21.93], [-3.45, 7.18, 22.12], [-3.55, 3.64, 22.02], [0.03, 7.2, 24.88], [5.33, 8.89, 24.29], [-5.37, 5.42, 24.35], [-1.81, 5.43, 24.88], [1.72, 8.96, 24.26], [0.22, 10.85, 26.57], [6.66, 7.06, 27.47], [3.66, 5.63, 39.16], [2.22, 8.5, 39.38], [2.23, 8.5, 36.26], [3.66, 5.63, 36.19], [3.69, 5.68, 33.15], [2.24, 8.5, 33.21], [2.25, 8.48, 30.06], [3.68, 5.55, 30.1], [0.79, 11.37, 39.16], [6.53, 7.06, 39.38], [6.53, 7.06, 36.26], [0.79, 11.37, 36.19], [0.8, 11.37, 33.16], [6.54, 7.07, 33.2], [6.55, 7.06, 30.07], [0.79, 11.37, 30.14], [-4.95, 8.5, 39.16], [0.79, 4.19, 39.38], [0.8, 4.19, 36.26], [-4.95, 8.5, 36.19], [-4.97, 8.48, 33.16], [0.8, 4.2, 33.3], [0.84, 4.23, 30.41], [-4.91, 8.55, 30.09], [-0.65, 7.06, 39.16], [-2.08, 9.93, 39.38], [-2.07, 9.93, 36.26], [-0.64, 7.06, 36.19], [-0.61, 7.09, 33.15], [-2.07, 9.93, 33.27], [-2.1, 9.92, 30.36], [-0.68, 7.04, 30.09], [-2.08, 2.76, 39.16], [-3.51, 5.63, 39.38], [-3.51, 5.63, 36.26], [-2.08, 2.76, 36.19], [-2.09, 2.73, 33.14], [-3.51, 5.63, 33.25], [-3.49, 5.65, 30.32], [-2.01, 2.85, 30.1]], "largest_force_eV_per_A": 0.071}, "notes_on_the_results": {"warnings": ["Rb₂TeCl₆'s bare levels, and so the dipole, are those of its partly filled plane, and may be far from a real surface's. So may the line-up, where the crystals hardly bond.", "ErSb has few states at its Fermi level, which its faces, strain or doping can therefore move, and it's calculated without spin–orbit coupling.", "The joined cell has rearranged, moving an atom of Cl in Rb₂TeCl₆ by 2.6 Å, and another search could end elsewhere.", "The crystals have begun to react or mix, and the values include that. These atoms have lost at least half of their shortest bonds to their own crystal, and are bonded to the other: 1 Cl of Rb₂TeCl₆ (from Te to Er)."]}, "run_times": ["structure search with the learned potential PET-MAD and D3 (112 atoms): 213 s on 16 vCPUs (AMD EPYC).", "r²SCAN+rVV10 potentials and edges of a bulk crystal in our DFT code (9 atoms): 5 s on 16 vCPUs (AMD EPYC).", "HSE06 band edges of a bulk crystal in our DFT code (9 atoms): 7 s on 16 vCPUs (AMD EPYC).", "r²SCAN+rVV10 relaxation of a slab in our DFT code, 3 runs (40 to 112 atoms): 36 to 1,582 s each on 16 vCPUs (Intel Xeon).", "r²SCAN+rVV10 single point of a slab in our DFT code (112 atoms): 247 s on 60 vCPUs (AMD EPYC).", "r²SCAN+rVV10 single point of a slab in our DFT code, 2 runs (40 to 72 atoms): 63 to 197 s each on 16 vCPUs (Intel Xeon)."]}